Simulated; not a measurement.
{"material": "Pnma HfSi(001) on R-3m Ge₄As₂Te₇(0001)", "family": "metals on semiconductors and insulators", "design": {"substrate": "Ge4As2Te7", "film": "HfSi", "fit": 1}, "method": "One abrupt interface between two stoichiometric slabs in vacuum, at 0 K, with the film strained to the substrate. Indices are on the axes of each space group's standard setting. Each crystal was relaxed beforehand in r²SCAN+rVV10 in VASP. The learned potential PET-MAD ranked its faces and endings, and with D3 chose the arrangement, and but for magnetic metals and some other magnets set the film's thinning and inner displacements and each slab's far face, which DFT holds as they are. r²SCAN+rVV10 in our DFT code (PAW, 480 eV, dipole correction) relaxed up to 6 Å on each side of the interface, and the same atoms of each slab alone, for up to three pairs of endings. The values are those of the pair with the highest work of separation less the cost of its two cuts, which is the potential's less what the bare slabs gain in DFT. Band edges are those of the unstrained bulk crystals in HSE06, plus any spin–orbit shift, lined up by the atoms' potentials in each slab's middle, and followed to the interface along any field there. The spin–orbit shifts of Ge₄As₂Te₇ are HSE06's own, on that build. They're how far the whole zone's edges move, against the mean potential, when the coupling is turned on.", "check_against_measurements": {"summary": "The barriers were compared with published measurements on 249 pairs, whatever face was measured and with a pair's two barriers related by its measured gap, and were 0.45 eV off for electrons and 0.53 for holes (root mean square), with the largest misses on wide gaps. Their differences between two substrates under one metal beat predicting none, though for electrons only narrowly without the gaps of over 5 eV, but those between two metals on one substrate didn't: they were 0.44 eV off against 0.38, though 70% of those measured at 0.2 eV or more had the right sign. The works were compared with those of 62 pairs, mostly from liquid drops on ceramics or glass and then raised by 28% (the median by which the solid metals' calculated surface energies exceed their liquids' measured surface tensions), and were 0.76 J/m² too high on average, most of all on nitrides, SiC and diamond, and their differences were worse than predicting none (1.04 against 0.54 J/m²). The dipole is unchecked. Where two metals' barriers were calculated to differ by 0.65 eV or more, the measured difference was typically a third of that, so a ranking of metals is the calculation's, and may not hold in real contacts. The 25 electron barriers that were calculated at 0.6 eV or less, with 1.5 eV or more for holes, were 0.5 eV too low on average. About a fifth of the library was added after this comparison: most of its magnets, ordered alloys and semimetals, every crystal of over 24 atoms, and those with Pr, Nd or a noble gas. Eleven electron barriers with those metals, seven of them Cr's, were then 0.77 eV off, or 0.43 without Cr on BN, which was 2.2 eV too low. Three more were stopped unfinished.", "properties": {"electron barrier": {"bar": "missed, with an error in a change of substrate of 0.63 eV, against a bar of 0.40 and 1.31 for predicting no change", "least_change_taken_as_resolved": "0.65 eV"}, "hole barrier": {"bar": "missed, with an error in a change of substrate of 0.80 eV, against a bar of 0.40 and 1.71 for predicting no change", "least_change_taken_as_resolved": "0.8 eV"}}, "failed": {"a barrier's change between two metals on one substrate": "an error of 0.44 eV, against a bar of 0.40 and 0.38 for predicting no change", "work of separation": "an error in a change of 1.04 J/m², against a bar of 0.45 and 0.54 for predicting no change"}}, "known_limit": "Against measurements of liquid metals on crystals with a gap, this method's works of separation did worse than predicting no change. They are those of ideal, clean faces, and can be many times the measured ones, above all on diamond, SiC and nitrides. Our DFT code often warns that a k-mesh, which is shifted off Γ, lacks the crystal's symmetry. For 107 bulk crystals with that warning, the HSE06 gaps were within 0.1 eV of VASP's. Its effect on the slabs is untested.", "warnings": ["Nothing tests how far the two crystals would react in time, or whether this interface could be grown. Other faces, endings or oxygen contents can give very different values."], "caution": "Some of these results are doubtful; see the notes after them.", "substrate": {"formula": "Ge4As2Te7", "space_group": "R-3m", "lattice_lengths_A": [4.142, 4.142, 70.963], "face": "(0001)", "cells_in_the_ending": 1, "outer_planes_before_relaxing": "Te, As at 1.5 Å", "on_the_relaxed_bare_face": "each element's outermost atom lies at a depth of 0.0 Å for Te, 1.5 Å for As and 5.0 Å for Ge", "hse06_gap_eV": 0.12, "r2scan_rvv10_gap_without_spin_orbit_coupling_eV": 0.11, "spin_orbit_coupling_included": true, "bare_ionisation_energy_eV": 4.47, "bare_electron_affinity_eV": 4.35}, "film": {"formula": "HfSi", "space_group": "Pnma", "lattice_lengths_A": [6.853, 3.761, 5.218], "face": "(001)", "cells_in_the_ending": 1, "outer_planes_before_relaxing": "HfSi, HfSi at 1.3 Å, HfSi at 2.6 Å", "on_the_relaxed_bare_face": "each element's outermost atom lies at a depth of 0.0 Å for Si and 0.2 Å for Hf", "note": "The lattice lengths are the unstrained crystal's, and the bare levels the strained film's.", "bare_work_function_eV": 3.85}, "fit": "6 cells of HfSi(001) on 10 of Ge₄As₂Te₇(0001), with [010] along [10-10], in 148.6 Å² and 250 atoms; the film is strained by +0.7% and −4.6% in the plane and +1.1% along its normal", "values": {"electron_barrier_eV": 0.07, "hole_barrier_eV": 0.05, "work_of_separation_J_per_m2": 1.12, "shortest_distance_across_A": 2.76, "interface_dipole_eV": -0.57}, "standard_errors": {"electron_barrier_eV": 0.2, "hole_barrier_eV": 0.2, "interface_dipole_eV": 0.2}, "definitions": {"electron_barrier_eV": "The substrate's conduction edge less the Fermi level.", "hole_barrier_eV": "The Fermi level less the substrate's valence edge.", "work_of_separation_J_per_m2": "The energy to part the interface into two relaxed slabs, with the film still strained.", "shortest_distance_across_A": "The shortest distance between an atom of the substrate and one of the film.", "interface_dipole_eV": "How far joining raises the film's levels against the substrate's, from where a common vacuum level puts them.", "standard_errors": "Rough allowances for tied endings, a field in a slab, charge in r²SCAN's bands or a semimetal's gap on the k-mesh. They aren't statistical, and leave out the method's own error."}, "search": ["the learned potential PET-MAD, with D3's dispersion, relaxed 32 placings, and has a work of separation of 1.14 J/m² for this one", "Ge₄As₂Te₇ ends, before relaxing and in one cell of its face, in Te, As at 1.5 Å", "HfSi ends, before relaxing and in one cell of its face, in HfSi, HfSi at 1.3 Å, HfSi at 2.6 Å"], "other_endings": [], "bonding": "shortest distance across 2.76 Å (Si–Te, the film's atom first); contacts within 1.17 times their covalent radii and 0.7 Å of both atoms' shortest: Si–Te 2.7 per nm² at 2.76–2.90 Å, Hf–Te 8.1 per nm² at 2.91–3.12 Å", "structure": {"cell_A": [[0.0, 7.175, 0.0], [-20.711, 0.0, 0.0], [0.0, 0.0, 48.0]], "symbols": "Te As Te Ge Te Ge Te Ge Te Ge Te As Te Te As Te Ge Te Ge Te Ge Te Ge Te As Te Te As Te Ge Te Ge Te Ge Te Ge Te As Te Te As Te Ge Te Ge Te Ge Te Ge Te As Te Te As Te Ge Te Ge Te Ge Te Ge Te As Te Te As Te Ge Te Ge Te Ge Te Ge Te As Te Te As Te Ge Te Ge Te Ge Te Ge Te As Te Te As Te Ge Te Ge Te Ge Te Ge Te As Te Te As Te Ge Te Ge Te Ge Te Ge Te As Te Te As Te Ge Te Ge Te Ge Te Ge Te As Te Hf Si Si Hf Hf Si Si Hf Hf Si Si Hf Hf Si Si Hf Hf Si Si Hf Hf Si Si Hf Hf Si Si Hf Hf Si Si Hf Hf Si Si Hf Hf Si Si Hf Hf Si Si Hf Hf Si Si Hf Hf Si Si Hf Hf Si Si Hf Hf Si Si Hf Hf Si Si Hf Hf Si Si Hf Hf Si Si Hf Hf Si Si Hf Hf Si Si Hf Hf Si Si Hf Hf Si Si Hf Hf Si Si Hf Hf Si Si Hf Hf Si Si Hf Hf Si Si Hf Hf Si Si Hf Hf Si Si Hf Hf Si Si Hf Hf Si Si Hf", "substrate_atoms": 130, "positions_from_the_learned_potential_A": [[-12.43, 0.0, 6.51], [-16.57, 2.39, 8.04], [-14.49, 1.2, 9.88], [-16.57, 0.0, 11.54], [-16.57, 2.39, 13.34], [-14.5, 1.2, 15.05], [-16.57, 0.0, 16.81], [-16.57, 2.39, 18.57], [-14.5, 1.2, 20.29], [-14.5, 3.59, 22.08], [-16.64, 2.38, 23.75], [-14.55, 0.86, 25.75], [-18.59, 3.59, 27.12], [-14.5, 3.59, 6.51], [-18.64, 5.98, 8.04], [-16.56, 4.78, 9.88], [-18.64, 3.59, 11.54], [-18.64, 5.98, 13.34], [-16.57, 4.78, 15.05], [-18.64, 3.59, 16.81], [-18.64, 5.98, 18.57], [-16.57, 4.78, 20.29], [-16.57, 7.17, 22.08], [-18.6, 6.0, 23.72], [-16.68, 4.66, 25.51], [-0.09, 0.24, 27.44], [-8.28, 0.0, 6.51], [-12.43, 2.39, 8.04], [-10.35, 1.2, 9.88], [-12.43, 0.0, 11.54], [-12.43, 2.39, 13.34], [-10.36, 1.2, 15.05], [-12.43, 0.0, 16.81], [-12.43, 2.39, 18.57], [-10.36, 1.2, 20.29], [-10.36, 3.59, 22.08], [-12.41, 2.39, 23.86], [-10.42, 1.09, 25.52], [-14.5, 3.86, 27.29], [-10.35, 3.59, 6.51], [-14.5, 5.98, 8.04], [-12.42, 4.78, 9.88], [-14.5, 3.59, 11.54], [-14.5, 5.98, 13.34], [-12.43, 4.78, 15.05], [-14.5, 3.59, 16.81], [-14.5, 5.98, 18.57], [-12.43, 4.78, 20.29], [-12.43, 7.17, 22.08], [-14.5, 6.01, 23.79], [-12.41, 4.62, 25.54], [-16.72, 7.11, 27.02], [-4.14, 0.0, 6.51], [-8.28, 2.39, 8.04], [-6.21, 1.2, 9.88], [-8.28, 0.0, 11.54], [-8.28, 2.39, 13.34], [-6.21, 1.2, 15.05], [-8.28, 0.0, 16.81], [-8.28, 2.39, 18.57], [-6.21, 1.2, 20.29], [-6.21, 3.59, 22.08], [-8.32, 2.38, 23.87], [-6.11, 1.0, 25.54], [-10.43, 3.48, 27.02], [-6.21, 3.59, 6.51], [-10.35, 5.98, 8.04], [-8.28, 4.78, 9.88], [-10.36, 3.59, 11.54], [-10.36, 5.98, 13.34], [-8.28, 4.78, 15.05], [-10.36, 3.59, 16.81], [-10.36, 5.98, 18.57], [-8.28, 4.78, 20.29], [-8.28, 7.17, 22.08], [-10.36, 5.99, 23.7], [-8.29, 4.48, 25.74], [-13.0, 0.25, 27.88], [-20.71, 0.0, 6.51], [-4.14, 2.39, 8.04], [-2.07, 1.2, 9.88], [-4.14, 0.0, 11.54], [-4.14, 2.39, 13.34], [-2.07, 1.2, 15.05], [-4.14, 0.0, 16.81], [-4.14, 2.39, 18.57], [-2.07, 1.2, 20.29], [-2.07, 3.59, 22.08], [-4.11, 2.43, 23.7], [-2.09, 0.96, 25.67], [-6.48, 3.84, 27.68], [-2.07, 3.59, 6.51], [-6.21, 5.98, 8.04], [-4.14, 4.78, 9.88], [-6.21, 3.59, 11.54], [-6.21, 5.98, 13.34], [-4.14, 4.78, 15.05], [-6.21, 3.59, 16.81], [-6.21, 5.98, 18.57], [-4.14, 4.78, 20.29], [-4.14, 7.17, 22.08], [-6.15, 5.97, 23.88], [-4.12, 4.77, 25.5], [-8.15, 0.28, 27.32], [-16.57, 0.0, 6.51], [-20.71, 2.39, 8.04], [-18.64, 1.2, 9.88], [-20.71, 0.0, 11.54], [-20.71, 2.39, 13.34], [-18.64, 1.2, 15.05], [0.0, 0.0, 16.81], [-20.71, 2.39, 18.57], [-18.64, 1.2, 20.29], [-18.64, 3.59, 22.08], [-0.01, 2.45, 23.77], [-18.59, 1.24, 25.48], [-1.74, 3.84, 27.39], [-18.64, 3.59, 6.51], [-2.07, 5.98, 8.04], [-20.71, 4.78, 9.88], [-2.07, 3.59, 11.54], [-2.07, 5.98, 13.34], [0.0, 4.78, 15.05], [-2.07, 3.59, 16.81], [-2.07, 5.98, 18.57], [-0.0, 4.78, 20.29], [-0.0, 7.17, 22.08], [-2.12, 5.97, 23.89], [-20.53, 4.56, 25.5], [-4.13, 7.13, 27.08], [-4.47, 5.61, 41.38], [-6.32, 0.23, 41.49], [-2.76, 0.23, 40.41], [-0.81, 5.61, 40.17], [-5.32, 0.23, 38.88], [-3.35, 5.62, 38.84], [-20.63, 5.61, 37.62], [-1.87, 0.23, 37.55], [-4.29, 5.62, 36.27], [-6.24, 0.23, 36.18], [-2.78, 0.23, 35.01], [-0.83, 5.62, 34.91], [-5.33, 0.23, 33.63], [-3.37, 5.61, 33.58], [-20.62, 5.61, 32.31], [-1.85, 0.23, 32.32], [-4.27, 5.63, 31.06], [-6.24, 0.23, 30.82], [-2.88, 0.24, 29.74], [-0.98, 5.62, 29.64], [-18.28, 5.61, 41.38], [-20.13, 0.23, 41.49], [-16.57, 0.23, 40.41], [-14.62, 5.61, 40.17], [-19.13, 0.23, 38.88], [-17.16, 5.62, 38.84], [-13.73, 5.61, 37.62], [-15.68, 0.23, 37.55], [-18.09, 5.62, 36.27], [-20.04, 0.23, 36.18], [-16.59, 0.23, 35.01], [-14.64, 5.62, 34.91], [-19.14, 0.23, 33.62], [-17.18, 5.62, 33.56], [-13.72, 5.6, 32.35], [-15.65, 0.24, 32.33], [-18.04, 5.62, 31.02], [-20.02, 0.24, 30.84], [-16.64, 0.25, 29.73], [-14.68, 5.64, 29.63], [-11.38, 5.61, 41.38], [-13.22, 0.23, 41.49], [-9.67, 0.23, 40.41], [-7.71, 5.61, 40.17], [-12.22, 0.23, 38.88], [-10.26, 5.62, 38.84], [-6.83, 5.61, 37.62], [-8.77, 0.23, 37.55], [-11.19, 5.62, 36.27], [-13.14, 0.23, 36.18], [-9.69, 0.23, 35.01], [-7.74, 5.62, 34.91], [-12.23, 0.23, 33.65], [-10.28, 5.62, 33.57], [-6.82, 5.62, 32.34], [-8.77, 0.23, 32.3], [-11.16, 5.62, 31.04], [-13.12, 0.24, 30.95], [-9.8, 0.23, 29.75], [-7.83, 5.6, 29.65], [-4.47, 2.03, 41.38], [-6.32, 3.82, 41.49], [-2.76, 3.82, 40.41], [-0.81, 2.03, 40.17], [-5.32, 3.82, 38.88], [-3.35, 2.03, 38.84], [-20.63, 2.03, 37.62], [-1.87, 3.82, 37.55], [-4.29, 2.03, 36.27], [-6.24, 3.82, 36.18], [-2.78, 3.82, 35.01], [-0.83, 2.03, 34.91], [-5.33, 3.82, 33.64], [-3.38, 2.03, 33.57], [-20.62, 2.03, 32.31], [-1.86, 3.82, 32.3], [-4.28, 2.01, 31.05], [-6.24, 3.82, 30.91], [-2.96, 3.82, 29.8], [-0.96, 2.02, 29.63], [-18.28, 2.03, 41.38], [-20.13, 3.82, 41.49], [-16.57, 3.82, 40.41], [-14.62, 2.03, 40.17], [-19.13, 3.82, 38.88], [-17.16, 2.03, 38.84], [-13.73, 2.03, 37.62], [-15.68, 3.82, 37.55], [-18.09, 2.03, 36.27], [-20.04, 3.82, 36.18], [-16.59, 3.82, 35.01], [-14.64, 2.03, 34.91], [-19.14, 3.82, 33.62], [-17.18, 2.03, 33.57], [-13.71, 2.04, 32.35], [-15.67, 3.82, 32.3], [-18.04, 2.04, 31.02], [-20.03, 3.82, 30.8], [-16.64, 3.82, 29.72], [-14.67, 2.02, 29.63], [-11.38, 2.03, 41.38], [-13.22, 3.82, 41.49], [-9.67, 3.82, 40.41], [-7.71, 2.03, 40.17], [-12.22, 3.82, 38.88], [-10.26, 2.03, 38.84], [-6.83, 2.03, 37.62], [-8.77, 3.82, 37.55], [-11.19, 2.03, 36.27], [-13.14, 3.82, 36.18], [-9.69, 3.82, 35.01], [-7.74, 2.03, 34.91], [-12.22, 3.82, 33.64], [-10.28, 2.03, 33.57], [-6.82, 2.02, 32.34], [-8.76, 3.82, 32.33], [-11.15, 2.03, 31.04], [-13.11, 3.82, 30.85], [-9.77, 3.83, 29.72], [-7.84, 2.05, 29.65]], "relaxed_positions_A": [[-12.43, 0.0, 6.51], [-16.57, 2.39, 8.04], [-14.49, 1.2, 9.88], [-16.57, 0.0, 11.54], [-16.57, 2.39, 13.34], [-14.5, 1.2, 15.05], [-16.57, 0.0, 16.81], [-16.57, 2.39, 18.57], [-14.5, 1.2, 20.29], [-14.5, 3.59, 22.08], [-16.59, 2.41, 23.78], [-13.09, 0.25, 26.0], [-18.57, 3.6, 27.16], [-14.5, 3.59, 6.51], [-18.64, 5.98, 8.04], [-16.56, 4.78, 9.88], [-18.64, 3.59, 11.54], [-18.64, 5.98, 13.34], [-16.57, 4.78, 15.05], [-18.64, 3.59, 16.81], [-18.64, 5.98, 18.57], [-16.57, 4.78, 20.29], [-16.57, 7.17, 22.08], [-18.58, 6.03, 23.78], [-16.69, 4.87, 25.64], [-0.1, 0.18, 27.6], [-8.28, 0.0, 6.51], [-12.43, 2.39, 8.04], [-10.35, 1.2, 9.88], [-12.43, 0.0, 11.54], [-12.43, 2.39, 13.34], [-10.36, 1.2, 15.05], [-12.43, 0.0, 16.81], [-12.43, 2.39, 18.57], [-10.36, 1.2, 20.29], [-10.36, 3.59, 22.08], [-12.38, 2.41, 23.62], [-10.85, 1.12, 25.42], [-14.51, 3.92, 27.47], [-10.35, 3.59, 6.51], [-14.5, 5.98, 8.04], [-12.42, 4.78, 9.88], [-14.5, 3.59, 11.54], [-14.5, 5.98, 13.34], [-12.43, 4.78, 15.05], [-14.5, 3.59, 16.81], [-14.5, 5.98, 18.57], [-12.43, 4.78, 20.29], [-12.43, 7.17, 22.08], [-14.54, 5.91, 23.58], [-12.63, 4.99, 25.56], [-16.57, 7.27, 27.1], [-4.14, 0.0, 6.51], [-8.28, 2.39, 8.04], [-6.21, 1.2, 9.88], [-8.28, 0.0, 11.54], [-8.28, 2.39, 13.34], [-6.21, 1.2, 15.05], [-8.28, 0.0, 16.81], [-8.28, 2.39, 18.57], [-6.21, 1.2, 20.29], [-6.21, 3.59, 22.08], [-8.25, 2.42, 23.85], [-6.19, 0.88, 25.66], [-10.66, 3.62, 27.11], [-6.21, 3.59, 6.51], [-10.35, 5.98, 8.04], [-8.28, 4.78, 9.88], [-10.36, 3.59, 11.54], [-10.36, 5.98, 13.34], [-8.28, 4.78, 15.05], [-10.36, 3.59, 16.81], [-10.36, 5.98, 18.57], [-8.28, 4.78, 20.29], [-8.28, 7.17, 22.08], [-10.34, 6.02, 23.7], [-8.46, 4.34, 25.82], [-12.7, 0.19, 28.59], [-20.71, 0.0, 6.51], [-4.14, 2.39, 8.04], [-2.07, 1.2, 9.88], [-4.14, 0.0, 11.54], [-4.14, 2.39, 13.34], [-2.07, 1.2, 15.05], [-4.14, 0.0, 16.81], [-4.14, 2.39, 18.57], [-2.07, 1.2, 20.29], [-2.07, 3.59, 22.08], [-4.11, 2.48, 23.71], [-2.09, 0.78, 25.77], [-6.62, 3.75, 27.83], [-2.07, 3.59, 6.51], [-6.21, 5.98, 8.04], [-4.14, 4.78, 9.88], [-6.21, 3.59, 11.54], [-6.21, 5.98, 13.34], [-4.14, 4.78, 15.05], [-6.21, 3.59, 16.81], [-6.21, 5.98, 18.57], [-4.14, 4.78, 20.29], [-4.14, 7.17, 22.08], [-6.15, 5.98, 23.9], [-4.39, 4.69, 25.54], [-8.23, 0.2, 27.52], [-16.57, 0.0, 6.51], [-20.71, 2.39, 8.04], [-18.64, 1.2, 9.88], [-20.71, 0.0, 11.54], [-20.71, 2.39, 13.34], [-18.64, 1.2, 15.05], [0.0, 0.0, 16.81], [-20.71, 2.39, 18.57], [-18.64, 1.2, 20.29], [-18.64, 3.59, 22.08], [-0.01, 2.43, 23.79], [-18.4, 1.26, 25.54], [-1.76, 3.78, 27.52], [-18.64, 3.59, 6.51], [-2.07, 5.98, 8.04], [-20.71, 4.78, 9.88], [-2.07, 3.59, 11.54], [-2.07, 5.98, 13.34], [0.0, 4.78, 15.05], [-2.07, 3.59, 16.81], [-2.07, 5.98, 18.57], [0.0, 4.78, 20.29], [0.0, 7.17, 22.08], [-2.04, 6.03, 23.82], [-20.58, 4.44, 25.53], [-4.19, 7.02, 27.16], [-4.56, 5.53, 41.61], [-6.41, 0.15, 41.73], [-2.85, 0.15, 40.64], [-0.9, 5.53, 40.4], [-5.41, 0.15, 39.11], [-3.44, 5.53, 39.07], [-20.72, 5.53, 37.85], [-1.96, 0.15, 37.79], [-4.37, 5.53, 36.51], [-6.32, 0.14, 36.41], [-2.87, 0.15, 35.24], [-0.92, 5.53, 35.15], [-5.43, 0.15, 33.84], [-3.47, 5.53, 33.78], [-20.72, 5.53, 32.52], [-1.93, 0.15, 32.52], [-4.35, 5.53, 31.26], [-6.32, 0.15, 31.06], [-2.97, 0.15, 29.96], [-1.08, 5.54, 29.79], [-18.37, 5.53, 41.61], [-20.21, 0.15, 41.73], [-16.66, 0.15, 40.64], [-14.7, 5.53, 40.4], [-19.21, 0.15, 39.11], [-17.25, 5.53, 39.07], [-13.82, 5.53, 37.85], [-15.77, 0.15, 37.79], [-18.18, 5.53, 36.51], [-20.13, 0.14, 36.41], [-16.68, 0.15, 35.24], [-14.73, 5.53, 35.15], [-19.24, 0.15, 33.82], [-17.29, 5.53, 33.78], [-13.83, 5.5, 32.63], [-15.75, 0.15, 32.53], [-18.1, 5.53, 31.23], [-20.1, 0.14, 30.99], [-16.73, 0.15, 29.87], [-14.75, 5.56, 29.87], [-11.46, 5.53, 41.61], [-13.31, 0.15, 41.73], [-9.75, 0.15, 40.64], [-7.8, 5.53, 40.4], [-12.31, 0.15, 39.11], [-10.34, 5.53, 39.07], [-6.91, 5.53, 37.85], [-8.86, 0.15, 37.79], [-11.28, 5.53, 36.51], [-13.23, 0.14, 36.41], [-9.78, 0.15, 35.24], [-7.82, 5.53, 35.15], [-12.34, 0.15, 33.89], [-10.38, 5.53, 33.77], [-6.92, 5.52, 32.57], [-8.83, 0.14, 32.53], [-11.25, 5.54, 31.22], [-13.25, 0.15, 31.3], [-9.79, 0.14, 30.0], [-7.89, 5.51, 29.81], [-4.56, 1.94, 41.61], [-6.41, 3.73, 41.73], [-2.85, 3.73, 40.64], [-0.9, 1.94, 40.4], [-5.41, 3.73, 39.11], [-3.44, 1.94, 39.07], [-20.72, 1.94, 37.85], [-1.96, 3.73, 37.79], [-4.37, 1.94, 36.51], [-6.32, 3.73, 36.41], [-2.87, 3.73, 35.24], [-0.92, 1.94, 35.15], [-5.43, 3.73, 33.85], [-3.47, 1.94, 33.78], [-20.71, 1.94, 32.52], [-1.94, 3.73, 32.5], [-4.35, 1.93, 31.27], [-6.32, 3.73, 31.06], [-3.01, 3.73, 29.98], [-1.06, 1.93, 29.78], [-18.37, 1.94, 41.61], [-20.21, 3.73, 41.73], [-16.66, 3.73, 40.64], [-14.7, 1.94, 40.4], [-19.21, 3.73, 39.11], [-17.25, 1.94, 39.07], [-13.82, 1.94, 37.85], [-15.77, 3.73, 37.79], [-18.18, 1.94, 36.51], [-20.13, 3.73, 36.41], [-16.68, 3.73, 35.24], [-14.73, 1.94, 35.15], [-19.25, 3.74, 33.82], [-17.29, 1.94, 33.77], [-13.83, 1.97, 32.63], [-15.77, 3.73, 32.5], [-18.11, 1.94, 31.22], [-20.11, 3.73, 30.96], [-16.72, 3.74, 29.88], [-14.77, 1.93, 29.86], [-11.46, 1.94, 41.61], [-13.31, 3.73, 41.73], [-9.75, 3.73, 40.64], [-7.8, 1.94, 40.4], [-12.31, 3.73, 39.11], [-10.34, 1.94, 39.07], [-6.91, 1.94, 37.85], [-8.86, 3.73, 37.79], [-11.28, 1.94, 36.51], [-13.23, 3.73, 36.41], [-9.78, 3.73, 35.24], [-7.82, 1.94, 35.15], [-12.32, 3.73, 33.85], [-10.38, 1.94, 33.77], [-6.92, 1.94, 32.57], [-8.85, 3.73, 32.51], [-11.25, 1.93, 31.22], [-13.22, 3.74, 31.08], [-9.86, 3.74, 29.89], [-7.92, 1.95, 29.84]], "largest_force_eV_per_A": 0.043}, "notes_on_the_results": {"warnings": ["Spin–orbit coupling may close or invert Ge₄As₂Te₇'s gap, so its edges may be out by a few tenths of an eV.", "The Fermi level has reached r²SCAN's own conduction band, whose carriers hold it back, so the barriers are less sure. The edges are read just behind the relaxed atoms.", "The joined cell has rearranged, moving an atom of As in Ge₄As₂Te₇ by 1.7 Å, and another search could end elsewhere.", "The crystals have begun to react or mix, and the values include that. These atoms have lost at least half of their shortest bonds to their own crystal, and are bonded to the other: 1 Te of Ge₄As₂Te₇ (from As to Si).", "The comparison with measurements had no search of the whole zone, and took every spin–orbit shift from r²SCAN, so it doesn't test how the edges of Ge₄As₂Te₇ are found here."]}, "run_times": ["structure search with the learned potential PET-MAD and D3 (250 atoms): 389 s on 16 vCPUs (AMD EPYC).", "r²SCAN+rVV10 potentials and edges of a bulk crystal in our DFT code (13 atoms): 8 s on 16 vCPUs (AMD EPYC).", "HSE06 band edges of a bulk crystal in our DFT code (13 atoms): 43 s on 16 vCPUs (AMD EPYC).", "r²SCAN+rVV10 relaxation of a slab in our DFT code, 4 runs (120 to 250 atoms): 98 to 4,166 s each on 16 vCPUs (AMD EPYC).", "r²SCAN+rVV10 single point of a slab in our DFT code (250 atoms): 1,567 s on 60 vCPUs (AMD EPYC).", "r²SCAN+rVV10 single point of a slab in our DFT code, 2 runs (120 to 130 atoms): 134 to 543 s each on 16 vCPUs (Intel Xeon).", "HSE06 band edges of Ge₄As₂Te₇, at listed points and over the zone, in our DFT code (13 atoms): 103 s on 16 vCPUs (AMD EPYC).", "HSE06 band edges of Ge₄As₂Te₇ over the zone, without and with spin–orbit coupling, each started from r²SCAN, in our DFT code (13 atoms): 436 s on 16 vCPUs (Intel Xeon)."]}